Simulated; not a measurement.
{"series": "Paramagnetic pairs with Mg on a site of In in zinc-blende InP, at the charge -1", "what_changes": "its partner (a small v is a vacancy)", "about": "These values are gathered from the members' own records, and the series may have further members that aren't given here. A pair of members is compared in the methods that have both. The methods disagree on it if two put it in opposite orders, each by more than any stated margin, and it's otherwise too close to tell if one is within that margin. Signs are counted likewise. A percentage is null where the mean size is within the margin. Agreement between methods doesn't show that they're right.", "quantities": [{"quantity": "the principal hyperfine coupling of ¹¹⁵In, for the shell and along the axis where it's largest in HSE06, in MHz", "methods_and_checks": ["These are calculated by DFT in VASP, in HSE06, a dielectric-dependent PBE0, r²SCAN and PBEsol, all at HSE06's static structure, with no spin–orbit coupling. Even in the hybrids, a small isotropic part can be off by tens of per cent or more for that reason, as each record's tests on radicals show. Each cell has one k-point. For the same spin density a coupling goes as 1/S. Against measured couplings, HSE06's median error in size was 7% for nuclei other than transition-metal guests' own, which passed our check, and 39% for those, which missed it: d³ and d⁵ ions were too small, and the d⁷ and d⁸ ions of Co, Ni and Cu too large."], "members": [{"member": "C_P, S = 1/2", "HSE06": -194.0, "DD-PBE0": -161.0, "r²SCAN": -166.0, "PBEsol": -117.0}, {"member": "Cd_In, S = 1/2", "note": "its spin is spread widely", "HSE06": -77.6, "DD-PBE0": -56.1, "r²SCAN": -58.0, "PBEsol": -37.4}], "agreement": {"margin": 1.0, "all methods": {"on_each_member's_sign": {"agree": 2, "disagree": 0}, "on_each_pair's_order": {"agree": 1, "disagree": 0}}, "DD-PBE0 against HSE06": {"on_each_member's_sign": {"agree": 2, "disagree": 0}, "on_each_pair's_order": {"agree": 1, "disagree": 0}, "mean_difference": 27.2, "mean_absolute_difference_as_percent_of_the_mean_size": 20.1, "mean_absolute_difference_in_changes_between_members_as_percent_of_their_mean_size": 9.9}, "r²SCAN against HSE06": {"on_each_member's_sign": {"agree": 2, "disagree": 0}, "on_each_pair's_order": {"agree": 1, "disagree": 0}, "mean_difference": 23.8, "mean_absolute_difference_as_percent_of_the_mean_size": 17.5, "mean_absolute_difference_in_changes_between_members_as_percent_of_their_mean_size": 7.2}, "PBEsol against HSE06": {"on_each_member's_sign": {"agree": 2, "disagree": 0}, "on_each_pair's_order": {"agree": 1, "disagree": 0}, "mean_difference": 58.6, "mean_absolute_difference_as_percent_of_the_mean_size": 43.2, "mean_absolute_difference_in_changes_between_members_as_percent_of_their_mean_size": 31.6}}}, {"quantity": "the principal hyperfine coupling of ³¹P, for the shell and along the axis where it's largest in HSE06, in MHz", "methods_and_checks": ["These are calculated by DFT in VASP, in HSE06, a dielectric-dependent PBE0, r²SCAN and PBEsol, all at HSE06's static structure, with no spin–orbit coupling. Even in the hybrids, a small isotropic part can be off by tens of per cent or more for that reason, as each record's tests on radicals show. Each cell has one k-point. For the same spin density a coupling goes as 1/S. Against measured couplings, HSE06's median error in size was 7% for nuclei other than transition-metal guests' own, which passed our check, and 39% for those, which missed it: d³ and d⁵ ions were too small, and the d⁷ and d⁸ ions of Co, Ni and Cu too large."], "members": [{"member": "C_P, S = 1/2", "HSE06": 68.8, "DD-PBE0": 66.6, "r²SCAN": 76.0, "PBEsol": 64.0}, {"member": "Cd_In, S = 1/2", "note": "its spin is spread widely. In PBEsol this coupling differs between the one k-point and a mesh by 20% of the larger.", "HSE06": 225.0, "DD-PBE0": 158.0, "r²SCAN": 183.0, "PBEsol": 121.0}], "agreement": {"margin": 1.0, "all methods": {"on_each_member's_sign": {"agree": 2, "disagree": 0}, "on_each_pair's_order": {"agree": 1, "disagree": 0}}, "DD-PBE0 against HSE06": {"on_each_member's_sign": {"agree": 2, "disagree": 0}, "on_each_pair's_order": {"agree": 1, "disagree": 0}, "mean_difference": -34.6, "mean_absolute_difference_as_percent_of_the_mean_size": 23.6, "mean_absolute_difference_in_changes_between_members_as_percent_of_their_mean_size": 41.5}, "r²SCAN against HSE06": {"on_each_member's_sign": {"agree": 2, "disagree": 0}, "on_each_pair's_order": {"agree": 1, "disagree": 0}, "mean_difference": -17.4, "mean_absolute_difference_as_percent_of_the_mean_size": 16.7, "mean_absolute_difference_in_changes_between_members_as_percent_of_their_mean_size": 31.5}, "PBEsol against HSE06": {"on_each_member's_sign": {"agree": 2, "disagree": 0}, "on_each_pair's_order": {"agree": 1, "disagree": 0}, "mean_difference": -54.4, "mean_absolute_difference_as_percent_of_the_mean_size": 37.0, "mean_absolute_difference_in_changes_between_members_as_percent_of_their_mean_size": 63.5}}}]}